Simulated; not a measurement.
{"formula": "SrCaAs2O7", "space_group": "P-1", "property": "orbital make-up of the electronic states", "method": {"name": "r²SCAN, with Löwdin's projections of the states", "program": "our DFT code", "known_error": "In our tests on 61 crystals, our DFT code and VASP agreed within 0.05 eV on a centre and 1 point on a share nine times in ten, but another choice of orbitals often changes a share by 10 to 60% of itself, and typically moves a centre by 0.1 eV, or by 0.3 for an early metal's d and 0.7 for a metal's p."}, "notes": ["Our DFT code projects the states on free atoms' orbitals, made orthogonal by Löwdin's method, and our own script averages over energy, so counts and shares are approximate.", "A shell's centre is the mean energy of the middle 80% of its filled states, over all its element's atoms, and its marks are the means around their 10% and 90% points. Its count includes its share of the bonds, so a formally empty shell has one too.", "What a shell has below the lowest energy that is counted, as in the 2s bands of N, O and F, is left out, so its count can be short.", "Energies are from the valence-band top, and states are counted down to −12 eV, or −17 for As 4s. A shell may have gaps between its marks, so its centre is a mean and needn't be a level. Weight in a distant band can pull a mark far out, and the centre too.", "The shares of the highest filled and the lowest empty state are means over any states that are degenerate with them. Those within 0.3 eV can differ, since a flatter band nearby can outweigh that state.", "The empty d shells of Sr and Ca are projected on for the shares, and not for the counts.", "The d shells of Sr and Ca are wide enough to take in part of the neighbours' states, so their weight in the filled states can be too high.", "The remaining notes are on the crystal's structure and ground state.", "The gap in r²SCAN is typically 20 to 30% too narrow, by our tests."], "caution": "Some of these results are doubtful; see the notes after them.", "values": {"filled_shells": {"As 4s": {"electrons_per_atom": 0.5, "centre_eV": -7.93, "lower_mark_eV": -9.0, "upper_mark_eV": -6.3}, "As 4p": {"electrons_per_atom": 1.2, "centre_eV": -4.2, "lower_mark_eV": -6.2, "upper_mark_eV": -2.3}, "O 2p": {"electrons_per_atom": 5.1, "centre_eV": -1.89, "lower_mark_eV": -5.1, "upper_mark_eV": -0.3}}, "shares_within_0.3_eV_of_the_valence_band_top_percent": {"O 2p": 97, "Ca 3d": 1, "Sr 4d": 1, "the rest": 2}, "shares_within_0.3_eV_of_the_conduction_band_bottom_percent": {"O 2p": 22, "As 4s": 21, "As 4p": 1, "Ca 3d": 1, "the rest": 55}, "shares_of_the_highest_filled_state_percent": {"O 2p": 97, "As 4p": 1, "the rest": 2}, "shares_of_the_lowest_empty_state_percent": {"As 4s": 20, "O 2p": 19, "As 4p": 1, "the rest": 60}}, "structure": {"cell": {"a": 5.889, "b": 7.173, "c": 7.551, "alpha": 101.58, "beta": 90.12, "gamma": 98.6}, "sites": [["Sr", "2i", 0.1839, 0.2727, 0.4383], ["Ca", "2i", 0.186, 0.1734, 0.9], ["As", "2i", 0.2939, 0.6725, 0.8793], ["As", "2i", 0.3156, 0.7773, 0.3204], ["O", "2i", 0.0965, 0.82, 0.8732], ["O", "2i", 0.1081, 0.9141, 0.3217], ["O", "2i", 0.212, 0.4489, 0.7672], ["O", "2i", 0.2567, 0.6302, 0.4643], ["O", "2i", 0.292, 0.6241, 0.1018], ["O", "2i", 0.4147, 0.1096, 0.6584], ["O", "2i", 0.4385, 0.2263, 0.1494]], "relaxed_in": "r²SCAN", "starting_structure": "a guess, made by putting other elements into another crystal's structure, and relaxing or resizing it with learned potentials"}, "ground_state": {"method": "r²SCAN", "program": "our DFT code", "energy_above_hull_meV_per_atom": 0, "magnetic_order": "none"}, "notes_on_the_results": {"notes": ["The rest of the states lies in shells that aren't named, such as most elements' outer s, or in no orbital, as between the atoms. At the conduction-band bottom it is so large that the named shells are a poor description. Most metals' empty p shells aren't projected on, so their neighbours' counts and shares take in part of that weight."]}, "run_times": {"this_property": ["Our DFT code, r²SCAN single point with density of states, 2 runs (22 atoms, 80 k-points, 640-point k-mesh for the density of states): 66 s to 2.4 min each on 16 vCPUs (AMD EPYC).", "Of these, the runs added for the analysis of the shells (methods run: r²SCAN) used 18 vCPU-minutes.", "Of these, the runs added for the analysis of the band edges (methods run: r²SCAN) used 39 vCPU-minutes.", "A calculation may also rest on runs that weren't added for it."]}}